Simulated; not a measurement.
{"guest": "N", "face": "C54-TiSi₂(111)", "about": "N on the face and between the atoms under it. That bears on whether it gathers at the face of a growing film of TiSi2, or is buried in it. The face was cut from the crystal with a = 4.81, b = 8.27, c = 8.54 Å, with Si outermost.", "coverage": "7 N atoms in the cell, or 10.3 on each nm²", "method": "Plane-wave PAW DFT in VASP 6.6.1, with its usual datasets at 450 eV. rev-vdW-DF2 made the structures, from the proposals of the learned potential PET-MAD. RPBE, BEEF-vdW and r²SCAN+rVV10 are single points on those, with all lengths scaled to each one's own lattice. The face is an ideal one, in a small cell with no other defect, and energies are electronic unless they say otherwise. The slab is Ti18Si36, 10.6 Å thick with its lowest 15 atoms held, in a cell of 0.68 nm² by 24.4 Å. Its k-mesh is 3×2 shifted for structures and 5×4 shifted for energies, which are extrapolated from a Gaussian smearing of 0.2 eV, and have a dipole correction. The slab's runs have no spin, and each state was tested for a magnet from one start in rev-vdW-DF2. As the clean slab relaxed, an atom moved by 1.07 Å from the ideal cut. Against rev-vdW-DF2's, lengths are +0.7% in RPBE, -0.1% in BEEF-vdW, -0.4% in r²SCAN+rVV10. A depth is measured from the surface that a ball of radius 4 Å traces as it rolls over the film's nuclei. An atom is on the face where that is negative, shallow down to 2.15 Å, and deep from there to 4.3 Å.", "search": "PET-MAD relaxed 64 layers on the lone atom's sites, and DFT 2 of them.", "outcome": "No layer was found that both stays on the face as separate atoms and leaves the film's atoms on their sites, so no guest was taken under. In rev-vdW-DF2 the starts ended 2 with one of the film's atoms moved by over 1.5 Å. In the lowest, the guests' depths are -1.0, -1.0, -0.4, -0.3, -0.2, 0.0 and 0.2 Å, and a film atom has moved by 1.5 Å.", "run_times": ["rev-vdW-DF2 single points on a crystal at several volumes in VASP (6 atoms): 784 s on 16 vCPUs (AMD EPYC).", "RPBE single points on a crystal at several volumes in VASP (6 atoms): 281 s on 16 vCPUs (AMD EPYC).", "BEEF-vdW single points on a crystal at several volumes in VASP (6 atoms): 917 s on 16 vCPUs (AMD EPYC).", "r²SCAN+rVV10 single points on a crystal at several volumes in VASP (6 atoms): 1,004 s on 16 vCPUs (AMD EPYC).", "a search with the learned potential PET-MAD, 2 runs (54 to 61 atoms): 59 to 312 s each on 16 vCPUs (AMD EPYC).", "rev-vdW-DF2 relaxation of a slab in VASP, with the learned potential PET-MAD choosing the steps, 4 runs (54 to 61 atoms): 446 to 1,204 s each on 16 vCPUs (AMD EPYC).", "rev-vdW-DF2 single point on a slab in VASP, with Bader's charges by critic2 (54 atoms): 620 s on 16 vCPUs (AMD EPYC).", "RPBE, BEEF-vdW and r²SCAN+rVV10 single points on a slab in VASP (54 atoms): 1,650 s on 16 vCPUs (AMD EPYC).", "rev-vdW-DF2 test for spin in VASP (54 atoms): 1,102 s on 16 vCPUs (AMD EPYC).", "rev-vdW-DF2 relaxation of a molecule, and its single points in four functionals, in VASP, 2 runs (2 to 4 atoms): 132 to 197 s each on 16 vCPUs (AMD EPYC, Intel Xeon)."]}